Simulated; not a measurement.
{"material": "P-43m Cu₃TaTe₄(110) on Fm-3m HfO₂(110)", "family": "junctions of semiconductors and insulators", "design": {"substrate": "HfO2 Fm-3m", "film": "Cu3TaTe4", "fit": 1}, "method": "One abrupt interface between two stoichiometric slabs in vacuum, at 0 K, with the film strained to the substrate. Indices are on the axes of each space group's standard setting. Each crystal was relaxed beforehand in r²SCAN+rVV10 in VASP. The learned potential PET-MAD ranked its faces and endings, and with D3 chose the arrangement, and but for magnetic metals and some other magnets set the film's thinning and inner displacements and each slab's far face, which DFT holds as they are. r²SCAN+rVV10 in our DFT code (PAW, 480 eV, dipole correction) relaxed up to 6 Å on each side of the interface, and the same atoms of each slab alone, for up to three pairs of endings. The values are those of the pair with the highest work of separation less the cost of its two cuts, which is the potential's less what the bare slabs gain in DFT. That pair's bare film is then compared, by its shape, with a table, made once beforehand, of the substrates that this library's calculations relaxed for the same cut of its face. Here the most like of them lies clearly above the lowest in a cell that tiles this one, of those with no more paired anions. So the film is also started from that lowest slab, strained to fit, and relaxed and run in the same way as the search's. It ends 0.14 J/m² lower, so the work of separation, the film's bare levels and the dipole are that film's. The field that carries the film's band edges to the interface in the joined cell is still fitted with the search's own film. Band edges are those of the unstrained bulk crystals in HSE06, plus any spin–orbit shift, lined up by the atoms' potentials in each slab's middle, and followed to the interface along any field there. The spin–orbit shifts of HfO₂ and Cu₃TaTe₄ are from r²SCAN in VASP.", "check_against_measurements": {"summary": "The valence offsets were compared with published measurements on 103 pairs, whatever face was measured, and the conduction offsets on 40, many of them derived from measured gaps. They were 0.91 and 0.93 eV off (root mean square). Half of the valence offsets were within 0.38 eV, but 19 missed by over 1 eV, and the worst by 3.9 eV. Sorted afterwards, those with a face that is said to be made neutral by a partly filled plane, or with a warning of a field, did no better than predicting no change, and those with a gap of over 6 eV were about 1.2 eV off. The work and the dipole are unchecked. About a fifth of the library was added after this comparison: most of its magnets, ordered alloys and semimetals, every crystal of over 24 atoms, and those with Pr, Nd or a noble gas.", "properties": {"valence offset": {"bar": "missed, with a mean error in a change of 0.92 eV, against a bar of 0.35 and 1.76 for predicting no change", "least_change_taken_as_resolved": "0.95 eV"}, "conduction offset": {"bar": "missed, with a mean error in a change of 0.70 eV, against a bar of 0.35 and 1.42 for predicting no change", "least_change_taken_as_resolved": "0.95 eV"}}}, "known_limit": "Our DFT code often warns that a k-mesh, which is shifted off Γ, lacks the crystal's symmetry. For 107 bulk crystals with that warning, the HSE06 gaps were within 0.1 eV of VASP's. Its effect on the slabs is untested.", "warnings": ["Nothing tests how far the two crystals would react in time, or whether this interface could be grown. Other faces, endings or oxygen contents can give very different values."], "caution": "Some of these results are doubtful; see the notes after them.", "substrate": {"formula": "HfO2", "space_group": "Fm-3m", "lattice_lengths_A": [5.038, 5.038, 5.038], "face": "(110)", "cells_in_the_ending": 1, "outer_planes_before_relaxing": "HfO₂, HfO₂ at 1.8 Å", "on_the_relaxed_bare_face": "each element's outermost atom lies at a depth of 0.0 Å for O and 0.3 Å for Hf", "hse06_gap_eV": 5.43, "r2scan_rvv10_gap_without_spin_orbit_coupling_eV": 4.29, "spin_orbit_coupling_included": true, "bare_ionisation_energy_eV": 6.61, "bare_electron_affinity_eV": 1.18}, "film": {"formula": "Cu3TaTe4", "space_group": "P-43m", "lattice_lengths_A": [5.907, 5.907, 5.907], "face": "(110)", "cells_in_the_ending": 1, "outer_planes_before_relaxing": "CuTe, CuTaTe₂ at 2.2 Å (the cut goes through a plane of Cu₂Te₂, and leaves it partly filled, with CuTe)", "on_the_relaxed_bare_face": "each element's outermost atom lies at a depth of 0.0 Å for Te, 1.9 Å for Ta and 2.0 Å for Cu", "note": "The lattice lengths are the unstrained crystal's, and the bare levels the strained film's.", "hse06_gap_eV": 1.63, "r2scan_rvv10_gap_without_spin_orbit_coupling_eV": 1.26, "spin_orbit_coupling_included": true, "bare_ionisation_energy_eV": 5.69, "bare_electron_affinity_eV": 4.06}, "fit": "1 cell of Cu₃TaTe₄(110) on 3 of HfO₂(110), with [001] along [1-1-2], in 53.8 Å² and 147 atoms; the film is strained by +4.5% and +4.5% in the plane and −2.8% along its normal", "values": {"valence_offset_eV": 2.77, "conduction_offset_eV": -1.03, "work_of_separation_J_per_m2": 0.48, "shortest_distance_across_A": 2.0, "interface_dipole_eV": null, "alignment": "straddling (type I), with the lower conduction edge in Cu₃TaTe₄ and the higher valence edge in Cu₃TaTe₄"}, "standard_errors": {}, "definitions": {"valence_offset_eV": "The film's valence edge less the substrate's.", "conduction_offset_eV": "The film's conduction edge less the substrate's.", "work_of_separation_J_per_m2": "The energy to part the interface into two relaxed slabs, with the film still strained.", "shortest_distance_across_A": "The shortest distance between an atom of the substrate and one of the film.", "interface_dipole_eV": "How far joining raises the film's levels against the substrate's, from where a common vacuum level puts them."}, "search": ["the learned potential PET-MAD, with D3's dispersion, relaxed 32 placings, and has a work of separation of 0.68 J/m² for this one, against its own bare slabs", "HfO₂ ends, before relaxing and in one cell of its face, in HfO₂, HfO₂ at 1.8 Å", "Cu₃TaTe₄ ends, before relaxing and in one cell of its face, in CuTe, CuTaTe₂ at 2.2 Å (the cut goes through a plane of Cu₂Te₂, and leaves it partly filled, with CuTe)"], "other_endings": [], "bonding": "shortest distance across 2.00 Å (Cu–O, the film's atom first); contacts within 1.17 times their covalent radii and 0.7 Å of both atoms' shortest: Cu–O 3.7 per nm² at 2.00–2.23 Å, Te–Hf 1.9 per nm² at 3.11 Å", "structure": {"cell_A": [[3.562, 5.038, 0.0], [-7.125, 5.038, 0.0], [0.0, 0.0, 57.6]], "symbols": "Hf O O Hf O O Hf O O Hf O O Hf O O Hf O O Hf O O Hf O O Hf O O Hf O O Hf O O Hf O O Hf O O Hf O O Hf O O Hf O O Hf O O Hf O O Hf O O Hf O O Hf O O Hf O O Hf O O Hf O O Hf O O Hf O O Hf O O Hf O O Hf O O Hf O O Hf O O Hf O O Hf O O Te Cu Cu Ta Te Te Te Cu Cu Te Cu Ta Te Te Te Cu Cu Te Cu Ta Te Te Te Cu Cu Te Cu Ta Te Te Te Cu Cu Te Cu Ta Te Te Te Cu Cu Te Cu Ta Te Te Cu Te", "substrate_atoms": 99, "positions_from_the_learned_potential_A": [[0.0, 5.03, 6.9], [-1.78, 6.25, 6.65], [-5.34, 3.82, 6.65], [-1.78, 7.55, 8.3], [-3.56, 3.76, 8.47], [-3.56, 6.3, 8.47], [-3.56, 5.04, 10.32], [-1.78, 6.3, 10.25], [-5.34, 3.78, 10.25], [-1.78, 7.56, 12.04], [-3.56, 8.82, 12.04], [-0.0, 6.3, 12.04], [-3.56, 5.04, 13.82], [-1.78, 6.3, 13.82], [-1.78, 8.82, 13.82], [-1.78, 7.56, 15.6], [-3.56, 8.82, 15.6], [-3.56, 6.3, 15.6], [-3.56, 5.04, 17.38], [-1.78, 6.3, 17.38], [-1.78, 8.82, 17.38], [-1.78, 7.56, 19.16], [-3.56, 8.82, 19.16], [-3.56, 6.3, 19.16], [-3.57, 5.01, 20.86], [-1.77, 6.07, 20.96], [-1.76, 8.59, 20.96], [-1.77, 7.69, 22.95], [-3.45, 9.07, 22.72], [-3.56, 6.56, 22.77], [-3.6, 5.19, 24.33], [-1.78, 6.25, 24.59], [-5.34, 3.87, 24.61], [-3.56, 5.03, 6.9], [-5.34, 6.25, 6.65], [1.78, 3.82, 6.65], [-5.34, 7.55, 8.3], [-3.56, 8.8, 8.47], [0.0, 1.26, 8.47], [3.56, 5.04, 10.32], [-5.34, 6.3, 10.25], [1.78, 3.78, 10.25], [1.78, 2.52, 12.04], [0.0, 3.78, 12.04], [-3.56, 6.3, 12.04], [-0.0, 0.0, 13.82], [-5.34, 6.3, 13.82], [1.78, 3.78, 13.82], [1.78, 2.52, 15.6], [-0.0, 3.78, 15.6], [-0.0, 1.26, 15.6], [0.0, 0.0, 17.38], [-5.34, 6.3, 17.38], [1.78, 3.78, 17.38], [1.78, 2.52, 19.16], [0.0, 3.78, 19.16], [-0.0, 1.26, 19.16], [-3.55, 10.04, 20.87], [-5.36, 6.1, 20.97], [1.76, 3.58, 21.01], [1.79, 2.62, 22.9], [-0.09, 4.02, 22.8], [-0.03, 1.51, 22.86], [0.05, 0.12, 24.39], [-5.32, 6.33, 24.62], [1.89, 3.92, 24.41], [-3.56, 10.07, 6.9], [1.78, 6.25, 6.65], [-1.78, 3.82, 6.65], [-1.78, 2.52, 8.3], [0.0, 3.76, 8.47], [0.0, 6.3, 8.47], [-0.0, 5.04, 10.32], [-1.78, 1.26, 10.25], [-1.78, 3.78, 10.25], [-1.78, 2.52, 12.04], [-3.56, 3.78, 12.04], [-0.0, 1.26, 12.04], [0.0, 5.04, 13.82], [-1.78, 1.26, 13.82], [-1.78, 3.78, 13.82], [-1.78, 2.52, 15.6], [-3.56, 3.78, 15.6], [0.0, 6.3, 15.6], [-0.0, 5.04, 17.38], [-1.78, 1.26, 17.38], [-1.78, 3.78, 17.38], [-1.78, 2.52, 19.16], [-3.56, 3.78, 19.16], [0.0, 6.3, 19.16], [-0.0, 5.02, 20.88], [1.79, 6.09, 20.97], [-1.78, 3.56, 20.99], [-1.79, 2.64, 22.89], [-3.6, 4.02, 22.72], [0.04, 6.55, 22.83], [0.02, 5.2, 24.42], [1.76, 6.3, 24.79], [-2.0, 3.79, 24.63], [-3.54, 5.96, 50.95], [-5.97, 5.89, 50.51], [-2.65, 7.15, 48.79], [-4.43, 4.6, 48.82], [-3.59, 9.61, 48.77], [-0.03, 7.16, 48.88], [0.02, 3.36, 46.91], [-2.62, 3.38, 46.81], [-6.16, 5.94, 46.78], [-3.52, 5.87, 46.67], [0.92, 4.61, 44.78], [-0.88, 2.07, 44.78], [0.02, 7.09, 44.78], [-3.57, 9.64, 44.77], [-3.53, 5.87, 42.84], [-6.17, 5.92, 42.74], [-2.61, 3.4, 42.75], [0.03, 3.36, 42.65], [-2.64, 7.13, 40.72], [-4.44, 4.59, 40.72], [-3.54, 9.61, 40.72], [-0.01, 7.12, 40.72], [0.03, 3.35, 38.79], [-2.61, 3.4, 38.69], [-6.18, 5.92, 38.69], [-3.53, 5.87, 38.59], [0.92, 4.61, 36.66], [-0.88, 2.07, 36.66], [0.02, 7.09, 36.66], [-3.57, 9.64, 36.66], [-3.53, 5.87, 34.73], [-6.17, 5.92, 34.63], [-2.61, 3.4, 34.63], [0.03, 3.36, 34.53], [-2.64, 7.13, 32.6], [-4.44, 4.59, 32.6], [-3.54, 9.61, 32.6], [-0.01, 7.12, 32.6], [-0.0, 3.37, 30.89], [-2.64, 3.42, 30.55], [-6.15, 5.92, 30.59], [-3.54, 5.88, 30.47], [1.0, 4.75, 28.92], [-0.82, 2.13, 28.69], [0.11, 7.2, 28.35], [-3.53, 9.72, 28.48], [-1.95, 2.68, 26.28], [0.46, 3.38, 26.82]], "relaxed_positions_A": [[0.0, 5.03, 6.9], [-1.78, 6.25, 6.65], [-5.34, 3.82, 6.65], [-1.78, 7.55, 8.3], [-3.56, 3.76, 8.47], [-3.56, 6.3, 8.47], [-3.56, 5.04, 10.32], [-1.78, 6.3, 10.25], [-5.34, 3.78, 10.25], [-1.78, 7.56, 12.04], [-3.56, 8.82, 12.04], [0.0, 6.3, 12.04], [-3.56, 5.04, 13.82], [-1.78, 6.3, 13.82], [-1.78, 8.82, 13.82], [-1.78, 7.56, 15.6], [-3.56, 8.82, 15.6], [-3.56, 6.3, 15.6], [-3.56, 5.04, 17.38], [-1.78, 6.3, 17.38], [-1.78, 8.82, 17.38], [-1.78, 7.56, 19.16], [-3.56, 8.82, 19.16], [-3.56, 6.3, 19.16], [-3.57, 4.99, 20.87], [-1.78, 6.04, 20.94], [-1.74, 8.56, 20.97], [-1.77, 7.69, 22.97], [-3.46, 9.05, 22.71], [-3.56, 6.56, 22.77], [-3.6, 5.22, 24.35], [-1.76, 6.28, 24.57], [-5.35, 3.9, 24.6], [-3.56, 5.03, 6.9], [-5.34, 6.25, 6.65], [1.78, 3.82, 6.65], [-5.34, 7.55, 8.3], [-3.56, 8.8, 8.47], [0.0, 1.26, 8.47], [3.56, 5.04, 10.32], [-5.34, 6.3, 10.25], [1.78, 3.78, 10.25], [1.78, 2.52, 12.04], [0.0, 3.78, 12.04], [-3.56, 6.3, 12.04], [0.0, 0.0, 13.82], [-5.34, 6.3, 13.82], [1.78, 3.78, 13.82], [1.78, 2.52, 15.6], [0.0, 3.78, 15.6], [0.0, 1.26, 15.6], [0.0, 0.0, 17.38], [-5.34, 6.3, 17.38], [1.78, 3.78, 17.38], [1.78, 2.52, 19.16], [0.0, 3.78, 19.16], [0.0, 1.26, 19.16], [-3.56, 10.05, 20.88], [-5.35, 6.06, 20.95], [1.75, 3.55, 21.01], [1.79, 2.63, 22.9], [-0.11, 4.02, 22.83], [-0.04, 1.5, 22.79], [0.04, 0.15, 24.34], [-5.34, 6.36, 24.58], [1.88, 3.96, 24.39], [-3.56, 10.07, 6.9], [1.78, 6.25, 6.65], [-1.78, 3.82, 6.65], [-1.78, 2.52, 8.3], [0.0, 3.76, 8.47], [0.0, 6.3, 8.47], [-0.0, 5.04, 10.32], [-1.78, 1.26, 10.25], [-1.78, 3.78, 10.25], [-1.78, 2.52, 12.04], [-3.56, 3.78, 12.04], [0.0, 1.26, 12.04], [0.0, 5.04, 13.82], [-1.78, 1.26, 13.82], [-1.78, 3.78, 13.82], [-1.78, 2.52, 15.6], [-3.56, 3.78, 15.6], [0.0, 6.3, 15.6], [0.0, 5.04, 17.38], [-1.78, 1.26, 17.38], [-1.78, 3.78, 17.38], [-1.78, 2.52, 19.16], [-3.56, 3.78, 19.16], [0.0, 6.3, 19.16], [-0.01, 5.01, 20.9], [1.78, 6.04, 20.9], [-1.79, 3.52, 21.0], [-1.81, 2.67, 22.97], [-3.58, 4.03, 22.74], [0.05, 6.54, 22.79], [0.04, 5.23, 24.43], [1.78, 6.35, 24.74], [-2.01, 3.84, 24.68], [-3.47, 6.1, 51.07], [-5.9, 6.03, 50.62], [-2.58, 7.29, 48.9], [-4.36, 4.74, 48.93], [-3.52, 9.75, 48.89], [0.04, 7.3, 48.99], [0.09, 3.5, 47.03], [-2.55, 3.52, 46.93], [-6.09, 6.09, 46.9], [-3.45, 6.01, 46.79], [0.99, 4.75, 44.89], [-0.81, 2.21, 44.89], [0.09, 7.23, 44.89], [-3.5, 9.78, 44.89], [-3.46, 6.02, 42.96], [-6.1, 6.06, 42.86], [-2.54, 3.54, 42.86], [0.1, 3.5, 42.76], [-2.57, 7.27, 40.83], [-4.37, 4.73, 40.83], [-3.47, 9.75, 40.83], [0.07, 7.26, 40.83], [0.11, 3.5, 38.9], [-2.54, 3.54, 38.8], [-6.11, 6.06, 38.8], [-3.46, 6.02, 38.71], [0.99, 4.75, 36.78], [-0.81, 2.21, 36.77], [0.09, 7.23, 36.77], [-3.5, 9.78, 36.77], [-3.46, 6.02, 34.84], [-6.1, 6.06, 34.74], [-2.54, 3.54, 34.74], [0.1, 3.5, 34.65], [-2.57, 7.27, 32.72], [-4.37, 4.73, 32.71], [-3.47, 9.75, 32.71], [0.07, 7.26, 32.71], [0.05, 3.51, 30.93], [-2.59, 3.54, 30.63], [-6.1, 6.07, 30.72], [-3.47, 6.02, 30.58], [1.02, 4.87, 28.92], [-0.77, 2.2, 28.79], [0.15, 7.32, 28.42], [-3.5, 9.79, 28.69], [-1.89, 2.81, 26.39], [0.56, 3.37, 26.88]], "largest_force_eV_per_A": 0.053}, "notes_on_the_results": {"warnings": ["In the slab of Cu₃TaTe₄, the elements' potentials have shifted from the bulk's by amounts that differ by 0.34 eV, and their mean places its edges.", "Cu₃TaTe₄'s bare levels, and so the dipole, are those of its partly filled plane, and may be far from a real surface's. So may the line-up, where the crystals hardly bond.", "Alone, the slab of Cu₃TaTe₄ has rearranged, moving an atom of Cu by 3.2 Å. Its bare levels are that slab's, and the work is measured against it.", "The joined cell is the search's own, and wasn't started again from the lower bare film, so it may not be the lowest. A lower one would have a higher work, and could have another line-up and dipole.", "The comparison with measurements had each search's own bare slabs and joined cell, so it doesn't test a work that is found this way."], "why_null": "Values of interface_dipole_eV that aren't known to be sound are left out."}, "run_times": ["structure search with the learned potential PET-MAD and D3 (147 atoms): 277 s on 16 vCPUs (Intel Xeon).", "r²SCAN+rVV10 potentials and edges of a bulk crystal in our DFT code, 2 runs (3 to 8 atoms): 7 to 8 s each on 16 vCPUs (AMD EPYC, Intel Xeon).", "HSE06 band edges of a bulk crystal in our DFT code, 2 runs (3 to 8 atoms): 8 to 18 s each on 16 vCPUs (AMD EPYC, Intel Xeon).", "r²SCAN+rVV10 relaxation of a slab in our DFT code, 3 runs (48 to 147 atoms): 121 to 1,859 s each on 16 vCPUs (AMD EPYC, Intel Xeon).", "r²SCAN+rVV10 single point of a slab in our DFT code, 3 runs (48 to 147 atoms): 137 to 474 s each on 16 vCPUs (AMD EPYC, Intel Xeon).", "r²SCAN+rVV10 relaxation of the film that starts from the table's slab in our DFT code (48 atoms): 109 s on 16 vCPUs (Intel Xeon).", "r²SCAN+rVV10 single point of the film that starts from the table's slab in our DFT code (48 atoms): 75 s on 16 vCPUs (Intel Xeon).", "HSE06 band edges of HfO₂, at listed points and over the zone, in our DFT code (3 atoms): 7 s on 16 vCPUs (Intel Xeon).", "HSE06 band edges of Cu₃TaTe₄, at listed points and over the zone, in our DFT code (8 atoms): 28 s on 16 vCPUs (AMD EPYC)."]}